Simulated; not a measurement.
{"property": "nucleation of a metal on a surface: a small cluster, flat against heaped", "metal": "Mg", "atoms": 2, "substrate": "Ta(110)", "series": ["Mg clusters on Ta(110), by the number of atoms", "Clusters of 2 atoms on Ta(110), by the metal", "Clusters of 2 Mg atoms, by the substrate"], "slab": "The slab was cut from the bulk crystal, and its lowest 48 atoms are held. Its cell has 96 atoms.", "method": "Plane-wave PAW DFT, with a dipole correction, a 3×3 k-mesh and 0.15 eV of Gaussian smearing, from which the energies are extrapolated to none. r²SCAN+rVV10 (cutoff 450 eV) chose the structures. RPBE (420 eV) and PBEsol (420 eV) relaxed those again wherever they give a value, with no wider search. Each of these has its own lattice constant. In the DFT code each final energy had a search for lower electronic states with collinear spins, which doesn't try every magnetic order. There is no spin–orbit, zero-point or thermal term, and no vibrations were calculated. The free atom is in each method's lowest state, which needn't be the real atom's.", "search": "The learned potentials PET-MAD-S v1.6.0 and PET-OMat-S v1.0.0 (with D3) relaxed 200 random, grown and altered starts, and any that split or came within 4.3 Å of its periodic image was dropped. r²SCAN+rVV10 at 450 eV on a 2×2 k-mesh shifted off Γ began to relax 9 of their low structures, and went on with 7, of which 2 had the full settings. A potential also chose some of the relaxations' steps, but every structure here ends on DFT's own forces (at most 0.06 eV/Å, or 0.08 in the other relaxed methods).", "definitions": "A cluster is heaped if an atom sits on top of others, or stands over 1.2 Å above one and clearly further from the slab, so an upright one counts. Any other is called flat, and can be tilted, puckered or even three-dimensional. Either may be a saddle. One under which a bond of the slab has parted counts apart, as reacted. Reactions, alloying and defects weren't searched for. But for their difference, the energies are of the lower of flat and heaped, and a positive binding is a gain.", "known_errors": "This method missed our own marks against measurements. In r²SCAN+rVV10, dimers' binding on metals had a median error of 47% (0.09 eV; always guessing the measured median gives 34%), too strong in 6 of 14, with the right sign in 10 of 11 changes over 0.1 eV. Lone atoms' binding, nearly all on metals, had a median error of 26% (0.53 eV; always guessing the measured median gives 15%), too strong in 21 of 26, with the right sign in 48 of 62 changes over 0.1 eV. Whether the flat cluster of six is the lower gave the observed wetting in 50 of 59 pairs, and wrongly said 'wets' in 9 and 'does not wet' in 0, while guessing that metals alone are wetted gets 50. No nitride, silica or passivated face was among these. A search of twice the effort from another seed, on 25 random pairs of this sort, ended over 0.1 eV lower for 8 of 129 structures and as much higher for 1 (by at most 1.2 eV, or 11% of that one's binding against free atoms). It found 6 forms that the first hadn't, and missed 3. With a denser mesh (and a metal one layer thicker) or a wider sheet, the binding per atom of 12 clusters of four against free atoms moved by at most 0.09 eV (2%). Heaped less flat moved by at most 0.11 eV (10% of its mean size), but for one case whose new search missed the lowest heap, by 2.0 eV.", "energies_eV": {"binding per atom, against lone adatoms": {"r²SCAN+rVV10": -0.03, "RPBE": -0.01, "PBEsol": -0.01}, "binding of the last atom, against a lone adatom": {"r²SCAN+rVV10": -0.05, "RPBE": -0.03, "PBEsol": -0.03}, "energy per atom over the bulk metal": {"r²SCAN+rVV10": -0.52, "RPBE": -0.37, "PBEsol": -0.42}, "binding per atom, against free atoms": {"r²SCAN+rVV10": 2.33, "RPBE": 1.7, "PBEsol": 2.14}}, "agreement_on_the_sign": {"binding per atom, against lone adatoms": "too close to tell, as a value is within 0.04 eV of zero"}, "forms_not_found": {"heaped": "Of the heaped structures that r²SCAN+rVV10 followed, 3 became flat."}, "structures_in_r²SCAN+rVV10": {"surface_cell_ang": [[11.41, -8.07], [7.61, 10.76]], "flat": {"shape": "a line", "raised_atoms": 0, "distances_between_neighbours_ang": [3.48], "each_atom's_nearest_in_the_slab_ang": ["Ta 2.86, Ta 2.87, Ta 3.24, Ta 3.29", "Ta 2.87, Ta 2.87, Ta 3.26, Ta 3.27"], "heights_over_the_clean_slab's_highest_atom_but_H_ang": [2.33, 2.34], "largest_move_of_a_slab_atom_but_H_ang": 0.06, "bader_charge_e": 2.04, "atoms'_Hirshfeld_moments_muB": [0.0, 0.0], "moment_of_the_cell_muB": 0.0, "work_function_eV": 4.17, "binding_within_the_cluster_lifted_off_and_frozen_eV": 0.14, "binding_of_that_frozen_cluster_to_the_slab_eV": 4.53, "distance_to_its_periodic_image_ang": 9.7, "atoms_from_its_middle_ang": ["Mg -1.02 -1.41 0.00", "Mg 1.02 1.41 0.00"], "nearest_slab_atoms_ang": ["Ta -1.91 -2.73 -2.38", "Ta 0.02 -0.01 -2.28", "Ta 1.94 2.72 -2.38", "Ta -2.84 -0.01 -2.29", "Ta 2.87 0.00 -2.29", "Ta -0.93 2.68 -2.28", "Ta 0.96 -2.70 -2.28"]}}, "lone_adatom": {"binding_against_the_free_atom_eV": {"r²SCAN+rVV10": 2.36, "RPBE": 1.72, "PBEsol": 2.15}, "in_r²SCAN+rVV10": {"each_atom's_nearest_in_the_slab_ang": ["Ta 2.89, Ta 2.89, Ta 3.24, Ta 3.26"], "heights_over_the_clean_slab's_highest_atom_but_H_ang": [2.33], "largest_move_of_a_slab_atom_but_H_ang": 0.05, "bader_charge_e": 1.03, "atoms'_Hirshfeld_moments_muB": [0.0], "moment_of_the_cell_muB": 0.0, "work_function_eV": 4.5}}, "free_atom's_unpaired_electrons": {"r²SCAN+rVV10": 0.0, "RPBE": 0.0, "PBEsol": 0.0}, "bulk_metal_cohesive_energy_eV": {"r²SCAN+rVV10": 1.82, "RPBE": 1.33, "PBEsol": 1.72}, "clean_slab_in_r²SCAN+rVV10": {"work_function_eV": 4.99}, "run_times": ["search for a cluster's structures on the learned potential PET-MAD-S v1.6.0, 2 runs (97 to 98 atoms): 111 to 313 s each on 8 vCPUs (AMD EPYC, Intel Xeon).", "search for a cluster's structures on the learned potential PET-OMat-S v1.0.0, 2 runs (97 to 98 atoms): 78 to 240 s each on 8 vCPUs (AMD EPYC, Intel Xeon).", "r²SCAN+rVV10 points of a first look at a cluster (first steps chosen on PET-MAD-S v1.6.0, corrected to them), in the DFT code, 3 runs (97 to 98 atoms): 21 to 27 s each on one H100.", "r²SCAN+rVV10 points of a first look at a cluster (first steps chosen on PET-OMat-S v1.0.0, corrected to them), in the DFT code, 10 runs (97 to 98 atoms): 19 to 26 s each on one H100.", "r²SCAN+rVV10 points that relax a cluster (first steps chosen on PET-OMat-S v1.0.0, corrected to them), in the DFT code, 8 runs (97 to 98 atoms): 21 to 68 s each on one H100.", "r²SCAN+rVV10 points that relax a cluster, with the search for lower states (first steps chosen on PET-OMat-S v1.0.0, corrected to them), in the DFT code, 3 runs (97 to 98 atoms): 82 to 94 s each on one H100.", "RPBE points that relax a cluster, with the search for lower states (first steps chosen on PET-OMat-S v1.0.0, corrected to them), in the DFT code (98 atoms): 36 s on one H100.", "PBEsol points that relax a cluster, with the search for lower states (first steps chosen on PET-OMat-S v1.0.0, corrected to them), in the DFT code (98 atoms): 33 s on one H100.", "r²SCAN+rVV10 single points of a cluster lifted off its slab, with the search for lower states, in the DFT code (2 atoms): 10 s on one H100.", "r²SCAN+rVV10 relaxation of a bulk metal in the DFT code, 2 runs (1 to 2 atoms): 12 to 15 s each on 8 vCPUs (AMD EPYC).", "r²SCAN+rVV10 relaxation of a clean slab (96 atoms): 88 s on one H100.", "test of whether clusters break a slab's bonds, on the learned potential PET-MAD-S v1.6.0 (100 atoms): 62 s on 4 vCPUs (AMD EPYC).", "test of whether clusters break a slab's bonds, on the learned potential PET-OMat-S v1.0.0 (100 atoms): 43 s on 4 vCPUs (AMD EPYC).", "r²SCAN+rVV10 points that relax a cluster, with the search for lower states (first steps chosen on PET-MAD-S v1.6.0, corrected to them), in the DFT code (97 atoms): 93 s on one H100.", "RPBE relaxation of a bulk metal in the DFT code, 2 runs (1 to 2 atoms): 7 to 9 s each on 8 vCPUs (AMD EPYC).", "RPBE relaxation of a clean slab, 2 runs (96 atoms): 118 to 890 s each on 16 vCPUs (AMD EPYC).", "RPBE points that relax a cluster, with the search for lower states (first steps chosen on PET-MAD-S v1.6.0, corrected to them), in the DFT code (97 atoms): 36 s on one H100.", "PBEsol relaxation of a bulk metal in the DFT code, 2 runs (1 to 2 atoms): 7 to 8 s each on 8 vCPUs (AMD EPYC).", "PBEsol relaxation of a clean slab, 2 runs (96 atoms): 61 to 796 s each on 16 vCPUs (AMD EPYC).", "PBEsol points that relax a cluster, with the search for lower states (first steps chosen on PET-MAD-S v1.6.0, corrected to them), in the DFT code (97 atoms): 32 s on one H100.", "r²SCAN+rVV10 single point of a clean slab, with the search for lower states, in the DFT code (96 atoms): 1,718 s on 16 vCPUs (AMD EPYC).", "r²SCAN+rVV10 states of a free atom in the DFT code (1 atoms): 36 s on 8 vCPUs (AMD EPYC).", "RPBE single point of a clean slab, with the search for lower states, in the DFT code (96 atoms): 978 s on 16 vCPUs (AMD EPYC).", "RPBE states of a free atom in the DFT code (1 atoms): 7 s on 8 vCPUs (AMD EPYC).", "PBEsol single point of a clean slab, with the search for lower states, in the DFT code (96 atoms): 1,102 s on 16 vCPUs (AMD EPYC).", "PBEsol states of a free atom in the DFT code (1 atoms): 6 s on 8 vCPUs (AMD EPYC)."]}